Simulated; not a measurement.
{"series": "On CuCl₂(001), one Cu atom takes one NH₃ after another", "what_changes": "their number", "about": "These values are gathered from the members' own records, and the series may have further members that aren't given here. A pair of members is compared in the methods that have both. The methods disagree on it if two put it in opposite orders, each by more than any stated margin, and it's otherwise too close to tell if one is within that margin. Signs are counted likewise. A percentage is null where the mean size is within the margin. Agreement between methods doesn't show that they're right.", "quantities": [{"quantity": "the energy to take up the last ligand, in eV", "methods_and_checks": ["A model of a step in thermal atomic layer etching. Materials and reagents are varied systematically, so this pair needn't be a known or workable etch. Each value is the energy of its equation's right side less the left, so a large positive one is a very unfavourable step. What isn't in square brackets is a gas. Each gas is the one written molecule, though some would condense or form dimers, as those of Al and Ga do strongly. Plane-wave PAW DFT, with no zero-point terms. Learned potentials proposed the structures, r²SCAN+rVV10 converged them, and any other method is a single point on those. RPBE has no dispersion term, so can put a state that dispersion binds, as it does a large adsorbed molecule, far too high. This sort of step hasn't been checked against measurements on surfaces. With two or more ligands on the atom, one search alone can miss a far lower form. "], "members": [{"member": "1", "note": "[surface] + NH₃ → [Cu with 1 NH₃]. RPBE and rev-vdW-DF2 are less sure here.", "r²SCAN+rVV10": -0.19, "HSE06-D3(BJ)": -0.09, "rev-vdW-DF2": -0.17, "RPBE": 0.13}, {"member": "2", "note": "[Cu with 1 NH₃] + NH₃ → [Cu with 2 NH₃]. With 2 NH₃, the Cu atom has moved 2.4 Å from its site, and is already partly removed. By a learned potential, the surface with 2 NH₃ on its Cu atom is metastable by about 0.3 eV. RPBE and rev-vdW-DF2 are less sure here.", "r²SCAN+rVV10": -0.63, "HSE06-D3(BJ)": -0.61, "rev-vdW-DF2": -0.61, "RPBE": -0.22}], "agreement": {"margin": 0.03, "all methods but RPBE": {"on_each_member's_sign": {"agree": 2, "disagree": 0}, "on_each_pair's_order": {"agree": 1, "disagree": 0}}, "all methods": {"on_each_member's_sign": {"agree": 1, "disagree": 1}, "on_each_pair's_order": {"agree": 1, "disagree": 0}}, "HSE06-D3(BJ) against r²SCAN+rVV10": {"on_each_member's_sign": {"agree": 2, "disagree": 0}, "on_each_pair's_order": {"agree": 1, "disagree": 0}, "mean_difference": 0.06, "mean_absolute_difference_as_percent_of_the_mean_size": 14.6, "mean_absolute_difference_in_changes_between_members_as_percent_of_their_mean_size": 18.2}, "rev-vdW-DF2 against r²SCAN+rVV10": {"on_each_member's_sign": {"agree": 2, "disagree": 0}, "on_each_pair's_order": {"agree": 1, "disagree": 0}, "mean_difference": 0.02, "mean_absolute_difference_as_percent_of_the_mean_size": 4.9, "mean_absolute_difference_in_changes_between_members_as_percent_of_their_mean_size": 0.0}, "RPBE against r²SCAN+rVV10": {"on_each_member's_sign": {"agree": 1, "disagree": 1}, "on_each_pair's_order": {"agree": 1, "disagree": 0}, "mean_difference": 0.365, "mean_absolute_difference_as_percent_of_the_mean_size": 89.0, "mean_absolute_difference_in_changes_between_members_as_percent_of_their_mean_size": 20.5}}}, {"quantity": "the energy for the atom to leave with its ligands, in eV", "methods_and_checks": ["A model of a step in thermal atomic layer etching. Materials and reagents are varied systematically, so this pair needn't be a known or workable etch. Each value is the energy of its equation's right side less the left, so a large positive one is a very unfavourable step. What isn't in square brackets is a gas. Each gas is the one written molecule, though some would condense or form dimers, as those of Al and Ga do strongly. Plane-wave PAW DFT, with no zero-point terms. Learned potentials proposed the structures, r²SCAN+rVV10 converged them, and any other method is a single point on those. RPBE has no dispersion term, so can put a state that dispersion binds, as it does a large adsorbed molecule, far too high. This sort of step hasn't been checked against measurements on surfaces. With two or more ligands on the atom, one search alone can miss a far lower form. "], "members": [{"member": "1", "note": "[Cu with 1 NH₃] → [vacancy] + CuCl₂(NH₃). HSE06-D3(BJ), RPBE and rev-vdW-DF2 are less sure here.", "r²SCAN+rVV10": 2.41, "HSE06-D3(BJ)": 2.42, "rev-vdW-DF2": 1.9, "RPBE": 0.28}, {"member": "2", "note": "[Cu with 2 NH₃] → [vacancy] + CuCl₂(NH₃)₂. With 2 NH₃, the Cu atom has moved 2.4 Å from its site, and is already partly removed. By a learned potential, the surface with 2 NH₃ on its Cu atom is metastable by about 0.3 eV. HSE06-D3(BJ), RPBE and rev-vdW-DF2 are less sure here.", "r²SCAN+rVV10": 1.99, "HSE06-D3(BJ)": 2.04, "rev-vdW-DF2": 1.58, "RPBE": -0.15}], "agreement": {"margin": 0.03, "all methods but RPBE": {"on_each_member's_sign": {"agree": 2, "disagree": 0}, "on_each_pair's_order": {"agree": 1, "disagree": 0}}, "all methods": {"on_each_member's_sign": {"agree": 1, "disagree": 1}, "on_each_pair's_order": {"agree": 1, "disagree": 0}}, "HSE06-D3(BJ) against r²SCAN+rVV10": {"on_each_member's_sign": {"agree": 2, "disagree": 0}, "on_each_pair's_order": {"agree": 1, "disagree": 0}, "mean_difference": 0.03, "mean_absolute_difference_as_percent_of_the_mean_size": 1.4, "mean_absolute_difference_in_changes_between_members_as_percent_of_their_mean_size": 9.5}, "rev-vdW-DF2 against r²SCAN+rVV10": {"on_each_member's_sign": {"agree": 2, "disagree": 0}, "on_each_pair's_order": {"agree": 1, "disagree": 0}, "mean_difference": -0.46, "mean_absolute_difference_as_percent_of_the_mean_size": 20.9, "mean_absolute_difference_in_changes_between_members_as_percent_of_their_mean_size": 23.8}, "RPBE against r²SCAN+rVV10": {"on_each_member's_sign": {"agree": 1, "disagree": 1}, "on_each_pair's_order": {"agree": 1, "disagree": 0}, "mean_difference": -2.13, "mean_absolute_difference_as_percent_of_the_mean_size": 97.0, "mean_absolute_difference_in_changes_between_members_as_percent_of_their_mean_size": 2.4}}}, {"quantity": "the energy of the whole removal from this site, in eV", "methods_and_checks": ["A model of a step in thermal atomic layer etching. Materials and reagents are varied systematically, so this pair needn't be a known or workable etch. Each value is the energy of its equation's right side less the left, so a large positive one is a very unfavourable step. What isn't in square brackets is a gas. Each gas is the one written molecule, though some would condense or form dimers, as those of Al and Ga do strongly. Plane-wave PAW DFT, with no zero-point terms. Learned potentials proposed the structures, r²SCAN+rVV10 converged them, and any other method is a single point on those. RPBE has no dispersion term, so can put a state that dispersion binds, as it does a large adsorbed molecule, far too high. This sort of step hasn't been checked against measurements on surfaces. With two or more ligands on the atom, one search alone can miss a far lower form. "], "members": [{"member": "1", "note": "[surface] + NH₃ → [vacancy] + CuCl₂(NH₃). HSE06-D3(BJ), RPBE and rev-vdW-DF2 are less sure here.", "r²SCAN+rVV10": 2.22, "HSE06-D3(BJ)": 2.32, "rev-vdW-DF2": 1.73, "RPBE": 0.41}, {"member": "2", "note": "[surface] + 2 NH₃ → [vacancy] + CuCl₂(NH₃)₂. HSE06-D3(BJ), RPBE and rev-vdW-DF2 are less sure here.", "r²SCAN+rVV10": 1.17, "HSE06-D3(BJ)": 1.34, "rev-vdW-DF2": 0.8, "RPBE": -0.24}], "agreement": {"margin": 0.03, "all methods but RPBE": {"on_each_member's_sign": {"agree": 2, "disagree": 0}, "on_each_pair's_order": {"agree": 1, "disagree": 0}}, "all methods": {"on_each_member's_sign": {"agree": 1, "disagree": 1}, "on_each_pair's_order": {"agree": 1, "disagree": 0}}, "HSE06-D3(BJ) against r²SCAN+rVV10": {"on_each_member's_sign": {"agree": 2, "disagree": 0}, "on_each_pair's_order": {"agree": 1, "disagree": 0}, "mean_difference": 0.135, "mean_absolute_difference_as_percent_of_the_mean_size": 8.0, "mean_absolute_difference_in_changes_between_members_as_percent_of_their_mean_size": 6.7}, "rev-vdW-DF2 against r²SCAN+rVV10": {"on_each_member's_sign": {"agree": 2, "disagree": 0}, "on_each_pair's_order": {"agree": 1, "disagree": 0}, "mean_difference": -0.43, "mean_absolute_difference_as_percent_of_the_mean_size": 25.4, "mean_absolute_difference_in_changes_between_members_as_percent_of_their_mean_size": 11.4}, "RPBE against r²SCAN+rVV10": {"on_each_member's_sign": {"agree": 1, "disagree": 1}, "on_each_pair's_order": {"agree": 1, "disagree": 0}, "mean_difference": -1.61, "mean_absolute_difference_as_percent_of_the_mean_size": 95.0, "mean_absolute_difference_in_changes_between_members_as_percent_of_their_mean_size": 38.1}}}, {"quantity": "the energy of the whole removal from the bulk crystal, in eV", "methods_and_checks": ["A model of a step in thermal atomic layer etching. Materials and reagents are varied systematically, so this pair needn't be a known or workable etch. Each value is the energy of its equation's right side less the left, so a large positive one is a very unfavourable step. What isn't in square brackets is a gas. Each gas is the one written molecule, though some would condense or form dimers, as those of Al and Ga do strongly. Plane-wave PAW DFT, with no zero-point terms. Learned potentials proposed the structures, r²SCAN+rVV10 converged them, and any other method is a single point on those. RPBE has no dispersion term, so can put a state that dispersion binds, as it does a large adsorbed molecule, far too high. This sort of step hasn't been checked against measurements on surfaces. With two or more ligands on the atom, one search alone can miss a far lower form. "], "members": [{"member": "1", "note": "[Cu's share of the crystal] + NH₃ → CuCl₂(NH₃).", "r²SCAN+rVV10": 0.67, "HSE06-D3(BJ)": 0.73, "rev-vdW-DF2": 0.5, "RPBE": -0.32}, {"member": "2", "note": "[Cu's share of the crystal] + 2 NH₃ → CuCl₂(NH₃)₂.", "r²SCAN+rVV10": -0.39, "HSE06-D3(BJ)": -0.25, "rev-vdW-DF2": -0.42, "RPBE": -0.96}], "agreement": {"margin": 0.03, "all methods but RPBE": {"on_each_member's_sign": {"agree": 2, "disagree": 0}, "on_each_pair's_order": {"agree": 1, "disagree": 0}}, "all methods": {"on_each_member's_sign": {"agree": 1, "disagree": 1}, "on_each_pair's_order": {"agree": 1, "disagree": 0}}, "HSE06-D3(BJ) against r²SCAN+rVV10": {"on_each_member's_sign": {"agree": 2, "disagree": 0}, "on_each_pair's_order": {"agree": 1, "disagree": 0}, "mean_difference": 0.1, "mean_absolute_difference_as_percent_of_the_mean_size": 18.9, "mean_absolute_difference_in_changes_between_members_as_percent_of_their_mean_size": 7.5}, "rev-vdW-DF2 against r²SCAN+rVV10": {"on_each_member's_sign": {"agree": 2, "disagree": 0}, "on_each_pair's_order": {"agree": 1, "disagree": 0}, "mean_difference": -0.1, "mean_absolute_difference_as_percent_of_the_mean_size": 18.9, "mean_absolute_difference_in_changes_between_members_as_percent_of_their_mean_size": 13.2}, "RPBE against r²SCAN+rVV10": {"on_each_member's_sign": {"agree": 1, "disagree": 1}, "on_each_pair's_order": {"agree": 1, "disagree": 0}, "mean_difference": -0.78, "mean_absolute_difference_as_percent_of_the_mean_size": 147.2, "mean_absolute_difference_in_changes_between_members_as_percent_of_their_mean_size": 39.6}}}]}